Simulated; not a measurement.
{"material": "Pm-3m Mg₃NF₃(100) on Cmc2₁ Sr₂Nb₂O₇(010)", "family": "junctions of semiconductors and insulators", "design": {"substrate": "Sr2Nb2O7", "film": "Mg3NF3", "fit": 1}, "method": "One abrupt interface between two stoichiometric slabs in vacuum, at 0 K, with the film strained to the substrate. Indices are on the axes of each space group's standard setting. Each crystal was relaxed beforehand in r²SCAN+rVV10 in VASP. The learned potential PET-MAD ranked its faces and endings, and with D3 chose the arrangement, and but for magnetic metals and some other magnets set the film's thinning and inner displacements and each slab's far face, which DFT holds as they are. r²SCAN+rVV10 in our DFT code (PAW, 480 eV, dipole correction) relaxed up to 6 Å on each side of the interface, and the same atoms of each slab alone, for up to three pairs of endings. The values are those of the pair with the highest work of separation less the cost of its two cuts, which is the potential's less what the bare slabs gain in DFT. Band edges are those of the unstrained bulk crystals in HSE06, plus any spin–orbit shift from r²SCAN in VASP, lined up by the atoms' potentials in each slab's middle, and followed to the interface along any field there.", "check_against_measurements": {"summary": "The valence offsets were compared with published measurements on 103 pairs, whatever face was measured, and the conduction offsets on 40, many of them derived from measured gaps. They were 0.91 and 0.93 eV off (root mean square). Half of the valence offsets were within 0.38 eV, but 19 missed by over 1 eV, and the worst by 3.9 eV. Sorted afterwards, those with a face that is said to be made neutral by a partly filled plane, or with a warning of a field, did no better than predicting no change, and those with a gap of over 6 eV were about 1.2 eV off. The work and the dipole are unchecked. About a fifth of the library was added after this comparison: most of its magnets, ordered alloys and semimetals, every crystal of over 24 atoms, and those with Pr, Nd or a noble gas.", "properties": {"valence offset": {"bar": "missed, with a mean error in a change of 0.92 eV, against a bar of 0.35 and 1.76 for predicting no change", "least_change_taken_as_resolved": "0.95 eV"}, "conduction offset": {"bar": "missed, with a mean error in a change of 0.70 eV, against a bar of 0.35 and 1.42 for predicting no change", "least_change_taken_as_resolved": "0.95 eV"}}}, "known_limit": "Our DFT code often warns that a k-mesh, which is shifted off Γ, lacks the crystal's symmetry. For 107 bulk crystals with that warning, the HSE06 gaps were within 0.1 eV of VASP's. Its effect on the slabs is untested.", "warnings": ["Nothing tests how far the two crystals would react in time, or whether this interface could be grown. Other faces, endings or oxygen contents can give very different values."], "substrate": {"formula": "Sr2Nb2O7", "space_group": "Cmc2_1", "lattice_lengths_A": [3.961, 26.652, 5.713], "face": "(010)", "cells_in_the_ending": 1, "outer_planes_before_relaxing": "SrO, O at 0.4 Å, Nb at 1.4 Å, O at 1.7 Å", "on_the_relaxed_bare_face": "each element's outermost atom lies at a depth of 0.0 Å for O, 0.7 Å for Sr and 1.3 Å for Nb", "hse06_gap_eV": 4.05, "r2scan_rvv10_gap_without_spin_orbit_coupling_eV": 3.18, "spin_orbit_coupling_included": true, "bare_ionisation_energy_eV": 7.69, "bare_electron_affinity_eV": 3.64}, "film": {"formula": "Mg3NF3", "space_group": "Pm-3m", "lattice_lengths_A": [4.181, 4.181, 4.181], "face": "(100)", "cells_in_the_ending": 1, "outer_planes_before_relaxing": "MgF₂, Mg₂NF at 2.1 Å", "on_the_relaxed_bare_face": "each element's outermost atom lies at a depth of 0.0 Å for F, 0.1 Å for Mg and 2.2 Å for N", "note": "The lattice lengths are the unstrained crystal's, and the bare levels the strained film's.", "hse06_gap_eV": 5.48, "r2scan_rvv10_gap_without_spin_orbit_coupling_eV": 4.52, "spin_orbit_coupling_included": false, "bare_ionisation_energy_eV": 5.36, "bare_electron_affinity_eV": -0.13}, "fit": "4 cells of Mg₃NF₃(100) on 3 of Sr₂Nb₂O₇(010), with [011] along [001], in 67.9 Å² and 272 atoms; the film is strained by +0.5% and −3.4% in the plane and +1.0% along its normal", "values": {"valence_offset_eV": 2.08, "conduction_offset_eV": 3.51, "work_of_separation_J_per_m2": 0.88, "shortest_distance_across_A": 2.05, "interface_dipole_eV": -0.25, "alignment": "staggered (type II), with the lower conduction edge in Sr₂Nb₂O₇ and the higher valence edge in Mg₃NF₃"}, "standard_errors": {}, "definitions": {"valence_offset_eV": "The film's valence edge less the substrate's.", "conduction_offset_eV": "The film's conduction edge less the substrate's.", "work_of_separation_J_per_m2": "The energy to part the interface into two relaxed slabs, with the film still strained.", "shortest_distance_across_A": "The shortest distance between an atom of the substrate and one of the film.", "interface_dipole_eV": "How far joining raises the film's levels against the substrate's, from where a common vacuum level puts them."}, "search": ["the learned potential PET-MAD, with D3's dispersion, relaxed 32 placings of 2 pairs of endings, and has a work of separation of 0.99 J/m² for this one", "Sr₂Nb₂O₇ ends, before relaxing and in one cell of its face, in SrO, O at 0.4 Å, Nb at 1.4 Å, O at 1.7 Å", "Mg₃NF₃ ends, before relaxing and in one cell of its face, in MgF₂, Mg₂NF at 2.1 Å"], "other_endings": ["in the same DFT with Mg₃NF₃ ending in Mg₂NF, MgF₂ at 2.1 Å, which ranks 0.16 J/m² behind: valence offset +2.50 eV, conduction offset +3.93 eV, dipole +0.82 eV and work of separation 0.74 J/m², with a bare ionisation energy of 6.00 eV for Mg₃NF₃ and Mg–O nearest across (its joined cell's furthest atom, of Sr, moved 0.80 Å)"], "bonding": "shortest distance across 2.05 Å (Mg–O, the film's atom first); contacts within 1.17 times their covalent radii and 0.7 Å of both atoms' shortest: Mg–O 4.4 per nm² at 2.05–2.10 Å, F–Sr 5.9 per nm² at 2.50–2.53 Å, Mg–Sr 1.5 per nm² at 3.03 Å", "structure": {"cell_A": [[0.0, 5.713, 0.0], [-11.883, 0.0, 0.0], [0.0, 0.0, 60.48]], "symbols": "O Sr O Nb O O O Nb Sr O O O O Sr Nb O O O Nb O Sr O O Sr O Nb O O O Nb Sr O O O O Sr Nb O O O Nb O Sr O O Sr O Nb O O O Nb Sr O O O O Sr Nb O O O Nb O Sr O O Sr O Nb O O O Nb Sr O O O O Sr Nb O O O Nb O Sr O O Sr O Nb O O O Nb Sr O O O O Sr Nb O O O Nb O Sr O O Sr O Nb O O O Nb Sr O O O O Sr Nb O O O Nb O Sr O Mg Mg N F Mg F F Mg Mg N F Mg F F Mg Mg N F Mg F F Mg Mg N F Mg F F Mg Mg N F Mg F F Mg Mg N F Mg F F Mg Mg N F Mg F F Mg Mg N F Mg F F Mg Mg N F Mg F F Mg Mg N F Mg F F Mg Mg N F Mg F F Mg Mg N F Mg F F Mg Mg N F Mg F F Mg Mg N F Mg F F Mg Mg N F Mg F F Mg Mg N F Mg F F Mg Mg N F Mg F F Mg Mg N F Mg F F Mg Mg N F Mg F F Mg Mg N F Mg F F", "substrate_atoms": 132, "positions_from_the_learned_potential_A": [[-7.92, 1.04, 7.22], [-5.94, 2.41, 7.91], [-7.92, 3.89, 7.6], [-7.92, 5.46, 8.49], [-5.94, 5.67, 8.87], [-7.92, 1.75, 9.9], [-7.92, 4.61, 10.45], [-7.91, 2.88, 11.36], [-5.94, 0.02, 11.51], [-5.94, 2.99, 11.59], [-7.92, 1.42, 12.7], [-7.92, 4.28, 13.11], [-5.94, 0.14, 14.21], [-5.94, 2.87, 14.28], [-7.92, 0.01, 14.46], [-7.92, 1.74, 15.38], [-7.92, 4.56, 15.88], [-5.94, 2.88, 16.93], [-7.92, 2.69, 17.23], [-7.92, 1.18, 18.25], [-5.94, 5.35, 18.4], [-3.96, 3.9, 18.65], [-5.94, 1.04, 20.49], [-7.92, 2.5, 20.73], [-5.94, 4.04, 20.89], [-5.94, 5.55, 21.9], [-7.92, 0.03, 22.2], [-5.94, 1.7, 23.26], [-5.94, 4.6, 23.76], [-5.94, 2.86, 24.68], [-3.96, 0.02, 24.85], [-7.92, 3.0, 24.93], [-5.94, 1.42, 26.02], [-5.94, 4.28, 26.44], [-3.96, 0.19, 27.52], [-7.92, 2.88, 27.57], [-5.92, 0.0, 27.77], [-6.0, 1.77, 28.69], [-5.73, 4.58, 29.21], [-3.96, 2.59, 30.27], [-5.95, 2.63, 30.58], [-6.14, 1.08, 31.46], [-7.92, 5.06, 31.84], [-5.66, 3.91, 31.94], [-3.96, 1.04, 7.22], [-1.98, 2.41, 7.91], [-3.96, 3.89, 7.6], [-3.96, 5.46, 8.49], [-1.98, 5.67, 8.87], [-3.96, 1.75, 9.9], [-3.96, 4.61, 10.45], [-3.95, 2.88, 11.36], [-1.98, 0.02, 11.51], [-1.98, 2.99, 11.59], [-3.96, 1.42, 12.7], [-3.96, 4.28, 13.11], [-1.98, 0.14, 14.21], [-1.98, 2.87, 14.28], [-3.96, 0.01, 14.46], [-3.96, 1.74, 15.38], [-3.96, 4.56, 15.88], [-1.98, 2.88, 16.93], [-3.96, 2.69, 17.23], [-3.96, 1.18, 18.25], [-1.98, 5.35, 18.4], [-0.0, 3.9, 18.65], [-1.98, 1.04, 20.49], [-3.96, 2.5, 20.73], [-1.98, 4.04, 20.89], [-1.98, 5.55, 21.9], [-3.96, 0.03, 22.2], [-1.98, 1.7, 23.26], [-1.98, 4.6, 23.76], [-1.98, 2.86, 24.68], [-0.0, 0.02, 24.85], [-3.96, 3.0, 24.93], [-1.98, 1.42, 26.02], [-1.98, 4.28, 26.44], [-0.0, 0.2, 27.52], [-3.96, 2.88, 27.62], [-1.97, 0.03, 27.73], [-1.98, 1.73, 28.72], [-1.97, 4.56, 29.17], [-0.0, 2.56, 30.27], [-1.98, 2.67, 30.62], [-1.99, 1.22, 31.77], [-3.95, 5.5, 31.14], [-1.97, 4.07, 31.74], [-11.88, 1.04, 7.22], [-9.9, 2.41, 7.91], [-11.88, 3.89, 7.6], [-11.88, 5.46, 8.49], [-9.9, 5.67, 8.87], [-11.88, 1.75, 9.9], [-11.88, 4.61, 10.45], [-11.87, 2.88, 11.36], [-9.9, 0.02, 11.51], [-9.9, 2.99, 11.59], [0.0, 1.42, 12.7], [0.0, 4.28, 13.11], [-9.9, 0.14, 14.21], [-9.9, 2.87, 14.28], [0.0, 0.01, 14.46], [0.0, 1.74, 15.38], [0.0, 4.56, 15.88], [-9.9, 2.88, 16.93], [0.0, 2.69, 17.23], [0.0, 1.18, 18.25], [-9.9, 5.35, 18.4], [-7.92, 3.9, 18.65], [-9.9, 1.04, 20.49], [0.0, 2.5, 20.73], [-9.9, 4.04, 20.89], [-9.9, 5.55, 21.9], [0.0, 0.03, 22.2], [-9.9, 1.7, 23.26], [-9.9, 4.6, 23.76], [-9.9, 2.86, 24.68], [-7.92, 0.02, 24.85], [-11.88, 3.0, 24.93], [-9.9, 1.42, 26.02], [-9.9, 4.28, 26.44], [-7.92, 0.05, 27.6], [-11.88, 2.88, 27.62], [-9.91, 0.0, 27.77], [-9.85, 1.77, 28.69], [-10.12, 4.58, 29.2], [-7.92, 3.1, 30.33], [-9.89, 2.63, 30.58], [-9.69, 1.09, 31.47], [-0.01, 5.51, 31.14], [-10.19, 3.91, 31.94], [-3.47, 2.62, 53.01], [-6.45, 2.62, 53.01], [-4.96, 4.05, 52.96], [-4.96, 1.19, 53.26], [-4.96, 4.05, 50.86], [-6.44, 2.62, 50.85], [-3.47, 2.62, 50.85], [-3.47, 2.62, 48.74], [-6.44, 2.62, 48.74], [-4.96, 4.05, 48.73], [-4.96, 1.19, 48.72], [-4.95, 4.05, 46.62], [-6.44, 2.62, 46.62], [-3.47, 2.62, 46.62], [-3.47, 2.62, 44.51], [-6.44, 2.62, 44.51], [-4.95, 4.05, 44.51], [-4.95, 1.2, 44.51], [-4.95, 4.05, 42.4], [-6.44, 2.62, 42.4], [-3.47, 2.62, 42.4], [-3.47, 2.62, 40.29], [-6.44, 2.62, 40.29], [-4.95, 4.05, 40.29], [-4.95, 1.2, 40.29], [-4.9, 4.07, 38.16], [-6.41, 2.63, 38.22], [-3.45, 2.62, 38.16], [-3.48, 2.62, 35.98], [-6.44, 2.63, 36.16], [-4.96, 4.06, 36.06], [-4.96, 1.19, 36.09], [-5.08, 3.95, 33.91], [-6.55, 2.63, 34.12], [-3.56, 2.6, 33.93], [-9.42, 2.62, 53.01], [-0.5, 2.62, 53.01], [-10.9, 4.05, 52.96], [-10.9, 1.19, 53.26], [-10.9, 4.05, 50.86], [-0.5, 2.62, 50.85], [-9.41, 2.62, 50.85], [-9.41, 2.62, 48.74], [-0.5, 2.62, 48.74], [-10.9, 4.05, 48.73], [-10.9, 1.19, 48.72], [-10.9, 4.05, 46.62], [-0.5, 2.62, 46.62], [-9.41, 2.62, 46.62], [-9.41, 2.62, 44.51], [-0.5, 2.62, 44.51], [-10.9, 4.05, 44.51], [-10.9, 1.2, 44.51], [-10.9, 4.05, 42.4], [-0.5, 2.62, 42.4], [-9.41, 2.62, 42.4], [-9.41, 2.62, 40.29], [-0.5, 2.62, 40.29], [-10.9, 4.05, 40.29], [-10.9, 1.2, 40.29], [-10.95, 4.07, 38.16], [-0.52, 2.62, 38.16], [-9.44, 2.63, 38.22], [-9.42, 2.63, 36.16], [-0.5, 2.62, 35.98], [-10.9, 4.06, 36.06], [-10.89, 1.19, 36.09], [-10.78, 3.95, 33.91], [-0.41, 2.6, 33.93], [-9.31, 2.62, 34.12], [-6.44, 5.48, 53.01], [-9.42, 5.48, 53.01], [-7.93, 1.19, 52.96], [-7.93, 4.05, 53.26], [-7.93, 1.19, 50.86], [-9.41, 5.48, 50.85], [-6.44, 5.48, 50.85], [-6.44, 5.48, 48.74], [-9.41, 5.48, 48.74], [-7.93, 1.19, 48.73], [-7.93, 4.05, 48.72], [-7.92, 1.2, 46.62], [-9.41, 5.48, 46.62], [-6.44, 5.48, 46.62], [-6.44, 5.48, 44.51], [-9.41, 5.48, 44.51], [-7.92, 1.2, 44.51], [-7.92, 4.05, 44.51], [-7.92, 1.2, 42.4], [-9.41, 5.48, 42.4], [-6.44, 5.48, 42.4], [-6.44, 5.48, 40.29], [-9.41, 5.48, 40.29], [-7.92, 1.2, 40.29], [-7.92, 4.05, 40.29], [-7.93, 1.18, 38.22], [-9.44, 5.48, 38.22], [-6.42, 5.48, 38.22], [-6.44, 5.48, 36.1], [-9.41, 5.48, 36.1], [-7.93, 1.19, 36.2], [-7.93, 4.06, 36.2], [-7.93, 1.29, 34.2], [-9.25, 5.5, 34.01], [-6.61, 5.5, 34.01], [-0.5, 5.48, 53.01], [-3.47, 5.48, 53.01], [-1.99, 1.19, 52.96], [-1.99, 4.05, 53.26], [-1.99, 1.19, 50.86], [-3.47, 5.48, 50.85], [-0.5, 5.48, 50.85], [-0.5, 5.48, 48.74], [-3.47, 5.48, 48.74], [-1.98, 1.19, 48.73], [-1.99, 4.05, 48.72], [-1.98, 1.2, 46.62], [-3.47, 5.48, 46.62], [-0.5, 5.48, 46.62], [-0.5, 5.48, 44.51], [-3.47, 5.48, 44.51], [-1.98, 1.2, 44.51], [-1.98, 4.05, 44.51], [-1.98, 1.2, 42.4], [-3.47, 5.48, 42.4], [-0.5, 5.48, 42.4], [-0.5, 5.48, 40.29], [-3.47, 5.48, 40.29], [-1.98, 1.2, 40.29], [-1.98, 4.05, 40.29], [-1.99, 1.17, 38.12], [-3.45, 5.48, 38.18], [-0.52, 5.48, 38.18], [-0.49, 5.47, 35.88], [-3.48, 5.48, 35.88], [-1.98, 1.17, 35.96], [-1.99, 4.05, 35.96], [-1.99, 1.31, 33.8], [-3.65, 5.48, 33.77], [-0.32, 5.48, 33.77]], "relaxed_positions_A": [[-7.92, 1.04, 7.22], [-5.94, 2.41, 7.91], [-7.92, 3.89, 7.6], [-7.92, 5.46, 8.49], [-5.94, 5.67, 8.87], [-7.92, 1.75, 9.9], [-7.92, 4.61, 10.45], [-7.91, 2.88, 11.36], [-5.94, 0.02, 11.51], [-5.94, 2.99, 11.59], [-7.92, 1.42, 12.7], [-7.92, 4.28, 13.11], [-5.94, 0.14, 14.21], [-5.94, 2.87, 14.28], [-7.92, 0.01, 14.46], [-7.92, 1.74, 15.38], [-7.92, 4.56, 15.88], [-5.94, 2.88, 16.93], [-7.92, 2.69, 17.23], [-7.92, 1.18, 18.25], [-5.94, 5.35, 18.4], [-3.96, 3.9, 18.65], [-5.94, 1.04, 20.49], [-7.92, 2.5, 20.73], [-5.94, 4.04, 20.89], [-5.94, 5.55, 21.9], [-7.92, 0.03, 22.2], [-5.94, 1.7, 23.26], [-5.94, 4.6, 23.76], [-5.94, 2.86, 24.68], [-3.96, 0.02, 24.85], [-7.92, 3.0, 24.93], [-5.94, 1.42, 26.02], [-5.94, 4.28, 26.44], [-3.96, 0.19, 27.51], [-7.92, 2.89, 27.59], [-5.93, 0.01, 27.79], [-6.0, 1.75, 28.7], [-5.72, 4.56, 29.2], [-3.96, 2.58, 30.27], [-5.95, 2.67, 30.59], [-6.19, 1.12, 31.46], [-7.92, 5.05, 31.94], [-5.66, 3.92, 31.95], [-3.96, 1.04, 7.22], [-1.98, 2.41, 7.91], [-3.96, 3.89, 7.6], [-3.96, 5.46, 8.49], [-1.98, 5.67, 8.87], [-3.96, 1.75, 9.9], [-3.96, 4.61, 10.45], [-3.95, 2.88, 11.36], [-1.98, 0.02, 11.51], [-1.98, 2.99, 11.59], [-3.96, 1.42, 12.7], [-3.96, 4.28, 13.11], [-1.98, 0.14, 14.21], [-1.98, 2.87, 14.28], [-3.96, 0.01, 14.46], [-3.96, 1.74, 15.38], [-3.96, 4.56, 15.88], [-1.98, 2.88, 16.93], [-3.96, 2.69, 17.23], [-3.96, 1.18, 18.25], [-1.98, 5.35, 18.4], [0.0, 3.9, 18.65], [-1.98, 1.04, 20.49], [-3.96, 2.5, 20.73], [-1.98, 4.04, 20.89], [-1.98, 5.55, 21.9], [-3.96, 0.03, 22.2], [-1.98, 1.7, 23.26], [-1.98, 4.6, 23.76], [-1.98, 2.86, 24.68], [0.0, 0.02, 24.85], [-3.96, 3.0, 24.93], [-1.98, 1.42, 26.02], [-1.98, 4.28, 26.44], [-0.0, 0.2, 27.5], [-3.96, 2.88, 27.65], [-1.98, 0.03, 27.75], [-1.98, 1.7, 28.74], [-1.98, 4.52, 29.15], [-0.0, 2.57, 30.27], [-1.98, 2.7, 30.64], [-1.98, 1.25, 31.81], [-3.97, 5.57, 31.24], [-1.98, 4.11, 31.73], [-11.88, 1.04, 7.22], [-9.9, 2.41, 7.91], [-11.88, 3.89, 7.6], [-11.88, 5.46, 8.49], [-9.9, 5.67, 8.87], [-11.88, 1.75, 9.9], [-11.88, 4.61, 10.45], [-11.87, 2.88, 11.36], [-9.9, 0.02, 11.51], [-9.9, 2.99, 11.59], [0.0, 1.42, 12.7], [0.0, 4.28, 13.11], [-9.9, 0.14, 14.21], [-9.9, 2.87, 14.28], [0.0, 0.01, 14.46], [0.0, 1.74, 15.38], [0.0, 4.56, 15.88], [-9.9, 2.88, 16.93], [0.0, 2.69, 17.23], [0.0, 1.18, 18.25], [-9.9, 5.35, 18.4], [-7.92, 3.9, 18.65], [-9.9, 1.04, 20.49], [0.0, 2.5, 20.73], [-9.9, 4.04, 20.89], [-9.9, 5.55, 21.9], [0.0, 0.03, 22.2], [-9.9, 1.7, 23.26], [-9.9, 4.6, 23.76], [-9.9, 2.86, 24.68], [-7.92, 0.02, 24.85], [-11.88, 3.0, 24.93], [-9.9, 1.42, 26.02], [-9.9, 4.28, 26.44], [-7.92, 0.05, 27.59], [-11.89, 2.88, 27.65], [-9.92, 0.01, 27.79], [-9.85, 1.75, 28.7], [-10.13, 4.56, 29.2], [-7.92, 3.13, 30.32], [-9.89, 2.67, 30.59], [-9.65, 1.12, 31.46], [0.01, 5.57, 31.24], [-10.19, 3.92, 31.95], [-3.48, 2.63, 53.05], [-6.45, 2.63, 53.05], [-4.96, 4.06, 53.0], [-4.96, 1.2, 53.3], [-4.96, 4.06, 50.9], [-6.45, 2.63, 50.89], [-3.48, 2.63, 50.89], [-3.47, 2.63, 48.78], [-6.44, 2.63, 48.78], [-4.96, 4.06, 48.77], [-4.96, 1.2, 48.76], [-4.96, 4.06, 46.66], [-6.44, 2.63, 46.66], [-3.47, 2.63, 46.66], [-3.47, 2.63, 44.55], [-6.44, 2.63, 44.55], [-4.96, 4.06, 44.55], [-4.96, 1.2, 44.55], [-4.96, 4.06, 42.44], [-6.44, 2.63, 42.44], [-3.47, 2.63, 42.44], [-3.47, 2.63, 40.33], [-6.44, 2.63, 40.33], [-4.96, 4.06, 40.33], [-4.96, 1.2, 40.33], [-4.91, 4.07, 38.21], [-6.41, 2.64, 38.25], [-3.45, 2.63, 38.17], [-3.48, 2.63, 36.02], [-6.44, 2.65, 36.2], [-4.96, 4.07, 36.08], [-4.96, 1.21, 36.1], [-5.07, 3.96, 33.96], [-6.56, 2.65, 34.12], [-3.56, 2.62, 33.94], [-9.42, 2.63, 53.05], [-0.51, 2.63, 53.05], [-10.9, 4.06, 53.0], [-10.9, 1.2, 53.3], [-10.9, 4.06, 50.9], [-0.5, 2.63, 50.89], [-9.42, 2.63, 50.89], [-9.41, 2.63, 48.78], [-0.5, 2.63, 48.78], [-10.9, 4.06, 48.77], [-10.9, 1.2, 48.76], [-10.9, 4.06, 46.66], [-0.5, 2.63, 46.66], [-9.41, 2.63, 46.66], [-9.41, 2.63, 44.55], [-0.5, 2.63, 44.55], [-10.9, 4.06, 44.55], [-10.9, 1.2, 44.55], [-10.9, 4.06, 42.44], [-0.5, 2.63, 42.44], [-9.41, 2.63, 42.44], [-9.41, 2.63, 40.33], [-0.5, 2.63, 40.33], [-10.9, 4.06, 40.33], [-10.9, 1.2, 40.33], [-10.95, 4.07, 38.21], [-0.52, 2.63, 38.17], [-9.44, 2.64, 38.25], [-9.42, 2.65, 36.2], [-0.49, 2.63, 36.02], [-10.89, 4.07, 36.08], [-10.89, 1.21, 36.1], [-10.78, 3.96, 33.96], [-0.41, 2.61, 33.94], [-9.3, 2.65, 34.12], [-6.45, 5.49, 53.05], [-9.42, 5.49, 53.05], [-7.93, 1.2, 53.0], [-7.93, 4.06, 53.3], [-7.93, 1.2, 50.9], [-9.42, 5.49, 50.89], [-6.45, 5.49, 50.89], [-6.44, 5.49, 48.78], [-9.41, 5.49, 48.78], [-7.93, 1.2, 48.77], [-7.93, 4.06, 48.76], [-7.93, 1.2, 46.66], [-9.41, 5.49, 46.66], [-6.44, 5.49, 46.66], [-6.44, 5.49, 44.55], [-9.41, 5.49, 44.55], [-7.93, 1.2, 44.55], [-7.93, 4.06, 44.55], [-7.93, 1.2, 42.44], [-9.41, 5.49, 42.44], [-6.44, 5.49, 42.44], [-6.44, 5.49, 40.33], [-9.41, 5.49, 40.33], [-7.93, 1.2, 40.33], [-7.93, 4.06, 40.33], [-7.93, 1.19, 38.26], [-9.44, 5.49, 38.24], [-6.42, 5.49, 38.24], [-6.44, 5.49, 36.15], [-9.41, 5.49, 36.15], [-7.93, 1.21, 36.23], [-7.93, 4.07, 36.21], [-7.93, 1.32, 34.24], [-9.25, 5.52, 34.01], [-6.6, 5.52, 34.01], [-0.51, 5.49, 53.05], [-3.48, 5.49, 53.05], [-1.99, 1.2, 53.0], [-1.99, 4.06, 53.3], [-1.99, 1.2, 50.9], [-3.47, 5.49, 50.89], [-0.5, 5.49, 50.89], [-0.5, 5.49, 48.78], [-3.47, 5.49, 48.78], [-1.99, 1.2, 48.77], [-1.99, 4.06, 48.76], [-1.99, 1.2, 46.66], [-3.47, 5.49, 46.66], [-0.5, 5.49, 46.66], [-0.5, 5.49, 44.55], [-3.47, 5.49, 44.55], [-1.99, 1.2, 44.55], [-1.99, 4.06, 44.55], [-1.99, 1.2, 42.44], [-3.47, 5.49, 42.44], [-0.5, 5.49, 42.44], [-0.5, 5.49, 40.33], [-3.47, 5.49, 40.33], [-1.99, 1.2, 40.33], [-1.99, 4.06, 40.33], [-1.99, 1.19, 38.17], [-3.45, 5.49, 38.18], [-0.52, 5.49, 38.18], [-0.49, 5.49, 35.97], [-3.48, 5.49, 35.97], [-1.99, 1.19, 35.98], [-1.99, 4.06, 35.97], [-1.99, 1.32, 33.86], [-3.66, 5.49, 33.75], [-0.3, 5.5, 33.75]], "largest_force_eV_per_A": 0.017}, "run_times": ["structure search with the learned potential PET-MAD and D3 (272 atoms): 699 s on 16 vCPUs (AMD EPYC).", "r²SCAN+rVV10 potentials and edges of a bulk crystal in our DFT code, 2 runs (7 to 22 atoms): 8 to 17 s each on 16 vCPUs (AMD EPYC, Intel Xeon).", "HSE06 band edges of a bulk crystal in our DFT code (22 atoms): 18 s on 60 vCPUs (AMD EPYC).", "HSE06 band edges of a bulk crystal in our DFT code (7 atoms): 4 s on 16 vCPUs (Intel Xeon).", "r²SCAN+rVV10 relaxation of a slab in our DFT code, 5 runs (132 to 272 atoms): 83 to 1,396 s each on 16 vCPUs (AMD EPYC, Intel Xeon).", "r²SCAN+rVV10 single point of a slab in our DFT code, 5 runs (132 to 272 atoms): 45 to 702 s each on 16 vCPUs (AMD EPYC, Intel Xeon)."]}